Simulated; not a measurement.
{"reaction": "CuI + Si2H6 → Cu(SiH3)2I", "what": "Oxidative addition in the gas: the metal inserts into the Si–SiH3 bond of Si2H6.", "about": "One reaction of two uncharged molecules in the gas. The first is a precursor for atomic layer or chemical vapour deposition, a fragment of one or the product of its earlier exchanges, and the other a co-reactant, etchant, by-product or radical that it may meet. Such reactions run where doses overlap, and are only analogues of those on a surface. The reaction was listed by rule, so the same pair may react faster in another way, and its molecules may never have been made. Each is taken as a monomer, though some, such as BH3 and many of Al's, dimerise. Formulas show which atoms are joined, and no multiple bonds.", "method": {"program": "PySCF 2.15.1, in Gaussian basis sets with density fitting. Elements beyond Kr have scalar-relativistic core potentials, and lighter ones no relativity.", "search": "The learned potential OrbMol-v2 searched each molecule's shapes, conformers and spins. It sought the path from random guesses with the bonds half made, and by drawing the free molecules together, and followed each saddle down on both sides. Isomers of one complex are taken to interconvert freely.", "structures": "The lowest few forms of each molecule and the lowest path's saddles were relaxed in ωB97X-D3(BJ), in def2-TZVP with def2-SVP on C and H. So were that path's intermediates, and the reactants' complex and the deepest one where the potential binds them by over 34 kJ/mol, in one whole spin. That functional also gave the harmonic vibrations (by finite differences), the dipoles, the Mayer bond orders and the Hirshfeld charges, whose free atoms are spherical, spin-restricted Hartree–Fock ones."}, "no_result": "No minimum was found in which Cu(SiH3)2I stays as it's written. In ωB97X-D3(BJ) the lowest of its 2 starts relaxed to a form in which a new Si–Si bond has formed. So no path was sought.", "run_times": ["search over shapes, conformers and spins, with the learned potential OrbMol-v2, 3 runs (2 to 10 atoms): 12 to 24 s each on 4 vCPUs (AMD EPYC, Intel Xeon).", "ωB97X-D3(BJ) relaxations and vibrations, and single points in four functionals, in PySCF (2 atoms): 67 s on 16 vCPUs (AMD EPYC).", "ωB97X-D3(BJ) relaxations and vibrations, and single points in four functionals, in PySCF (8 atoms): 60 s on 4 vCPUs (AMD EPYC).", "ωB97X-D3(BJ) relaxations and vibrations, and single points in four functionals, in PySCF (10 atoms): 235 s on 8 vCPUs (AMD EPYC)."]}